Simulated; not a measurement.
{"formula": "La2MnIr3", "space_group": "R-3m", "property": "magnetic ground state among collinear orders", "method": {"name": "r²SCAN", "program": "dft", "known_error": "On metals of V to Ni other than oxides and halides in our tests, it told rightly whether a magnet has a net moment or is an antiferromagnet in 82 of 96, made strong magnets' net moments 14% too large on average, and gave moments to 13 of 22 that have no magnetic order. Its competing phases and elements may have used one too. Put on one zero, their energies agreed within 0.13 meV per atom in nine of ten, but about one magnetic run in fifty ended in another state."}, "notes": ["The moments are spins alone, and a site's is that within a sphere whose radius is about 0.4 of its atom's shortest bond.", "The values with spin–orbit coupling rest on a further run, with no atom moved and the spins started along c. All the others leave it out.", "Plain r²SCAN's moments in the antiferromagnetic metals that we tested were about right where the measured ones are large, but 1 to 2 μB too high where those are about 2 μB or less. Plain r²SCAN also gives moments, small or large, to many metals that have no magnetic order."], "caution": "Some of these results are doubtful; see the notes after them.", "structure": {"cell": {"a": 5.659, "c": 12.402}, "sites": [["La", "6c", 0, 0, 0.3731], ["Mn", "3a", 0, 0, 0], ["Ir", "9d", 0.5, 0, 0.5]], "relaxed_in": "r²SCAN", "starting_structure": "a guess, made by putting other elements into another crystal's structure, and relaxing or resizing it with learned potentials"}, "values": {"magnetic_order": "antiferromagnetic", "kind_of_order_is_decided_in_this_method": true, "net_moment_μB_per_formula_unit": 0.0, "site_moments_μB": {"Mn": [3.61, -3.61], "Ir": [0.08, -0.08, 0.0]}, "with_spin_orbit": {"sizes_of_spin_moments_μB": {"Mn": 3.58}}, "without_it_on_the_same_k_points": {"sizes_of_spin_moments_μB": {"Mn": 3.6}}, "list_of_orders": [{"order": "the ground state's order (spins opposed in 2/3 of the Mn–Mn pairs at 5.28 Å)", "energy_meV_per_magnetic_atom": -41}, {"order": "spins opposed in all of the Mn–Mn pairs at 5.28 Å", "energy_meV_per_magnetic_atom": -37}, {"order": "spins opposed in 1/3 of the Mn–Mn pairs at 5.28 Å", "energy_meV_per_magnetic_atom": -21}, {"order": "parallel spins", "energy_meV_per_magnetic_atom": 0}]}, "ground_state": {"method": "r²SCAN", "program": "dft", "energy_above_hull_meV_per_atom": 0}, "notes_on_the_results": {"notes": ["By their coarse meshes of k-points, the list's energies can be several meV off.", "Spins are opposed in 2/3 of the Mn–Mn pairs at 5.27 Å and in 2/3 at 5.66 Å. The spins form alternating (012) layers, 3.8 Å apart.", "This is the lowest state found from four collinear starts. The list's distances and energies, per Mn, are from rougher runs with fewer k-points, on the structure relaxed from parallel spins. With the two compared states relaxed and with the full k-points, this state lies 46 meV per Mn below parallel spins.", "In its magnetic order, a distortion strains the crystal by up to 0.3%, which is averaged out in the structure that is given."]}}